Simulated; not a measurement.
{"material": "P4₂/mbc PdSe(100) on Pnma SrY₂O₄(100)", "family": "junctions of semiconductors and insulators", "design": {"substrate": "SrY2O4", "film": "PdSe", "fit": 1}, "method": "One abrupt interface between two stoichiometric slabs in vacuum, at 0 K, with the film strained to the substrate. Indices are on the axes of each space group's standard setting. Each crystal was relaxed beforehand in r²SCAN+rVV10 in VASP. The learned potential PET-MAD ranked its faces and endings, and with D3 chose the arrangement, and but for magnetic metals and some other magnets set the film's thinning and inner displacements and each slab's far face, which DFT holds as they are. r²SCAN+rVV10 in our DFT code (PAW, 480 eV, dipole correction) relaxed up to 6 Å on each side of the interface, and the same atoms of each slab alone, for up to three pairs of endings. The values are those of the pair with the highest work of separation less the cost of its two cuts, which is the potential's less what the bare slabs gain in DFT. Band edges are those of the unstrained bulk crystals in HSE06, plus any spin–orbit shift from r²SCAN in VASP, lined up by the atoms' potentials in each slab's middle, and followed to the interface along any field there.", "check_against_measurements": {"summary": "The valence offsets were compared with published measurements on 103 pairs, whatever face was measured, and the conduction offsets on 40, many of them derived from measured gaps. They were 0.91 and 0.93 eV off (root mean square). Half of the valence offsets were within 0.38 eV, but 19 missed by over 1 eV, and the worst by 3.9 eV. Sorted afterwards, those with a face that is said to be made neutral by a partly filled plane, or with a warning of a field, did no better than predicting no change, and those with a gap of over 6 eV were about 1.2 eV off. The work and the dipole are unchecked. About a fifth of the library was added after this comparison: most of its magnets, ordered alloys and semimetals, every crystal of over 24 atoms, and those with Pr, Nd or a noble gas.", "properties": {"valence offset": {"bar": "missed, with a mean error in a change of 0.92 eV, against a bar of 0.35 and 1.76 for predicting no change", "least_change_taken_as_resolved": "0.95 eV"}, "conduction offset": {"bar": "missed, with a mean error in a change of 0.70 eV, against a bar of 0.35 and 1.42 for predicting no change", "least_change_taken_as_resolved": "0.95 eV"}}}, "warnings": ["Only those faces of SrY₂O₄ that have small cells were tried, so it may have one of lower energy.", "Only those faces of PdSe that have small cells were tried, so it may have one of lower energy.", "Nothing tests how far the two crystals would react in time, or whether this interface could be grown. Other faces, endings or oxygen contents can give very different values."], "caution": "Some of these results are doubtful; see the notes after them.", "substrate": {"formula": "SrY2O4", "space_group": "Pnma", "lattice_lengths_A": [10.03, 3.404, 11.889], "face": "(100)", "cells_in_the_ending": 1, "outer_planes_before_relaxing": "Sr, O at 0.4 Å, O at 1.2 Å, Y₂O at 1.7 Å (the cut goes through a plane of Sr₂, and leaves it partly filled, with Sr)", "on_the_relaxed_bare_face": "each element's outermost atom lies at a depth of 0.0 Å for Sr, 0.2 Å for O and 1.4 Å for Y", "hse06_gap_eV": 5.3, "r2scan_rvv10_gap_without_spin_orbit_coupling_eV": 4.25, "spin_orbit_coupling_included": true, "bare_ionisation_energy_eV": 5.04, "bare_electron_affinity_eV": -0.26}, "film": {"formula": "PdSe", "space_group": "P4_2/mbc", "lattice_lengths_A": [11.649, 11.649, 7.026], "face": "(100)", "cells_in_the_ending": 1, "outer_planes_before_relaxing": "Pd, Se₂ at 0.6 Å, Pd₂ at 1.1 Å, Pd₂Se₄ at 1.5 Å", "on_the_relaxed_bare_face": "each element's outermost atom lies at a depth of 0.0 Å for Se and 0.1 Å for Pd", "note": "The lattice lengths are the unstrained crystal's, and the bare levels the strained film's.", "hse06_gap_eV": 0.91, "r2scan_rvv10_gap_without_spin_orbit_coupling_eV": 0.36, "spin_orbit_coupling_included": true, "bare_ionisation_energy_eV": 5.93, "bare_electron_affinity_eV": 5.02}, "fit": "1 cell of PdSe(100) on 2 of SrY₂O₄(100), with [001] along [010], in 80.9 Å² and 208 atoms; the film is strained by +2.1% and −3.1% in the plane and +1.0% along its normal", "values": {"valence_offset_eV": 1.21, "conduction_offset_eV": -3.19, "work_of_separation_J_per_m2": 1.3, "shortest_distance_across_A": 2.11, "interface_dipole_eV": 2.09, "alignment": "straddling (type I), with the lower conduction edge in PdSe and the higher valence edge in PdSe"}, "standard_errors": {}, "definitions": {"valence_offset_eV": "The film's valence edge less the substrate's.", "conduction_offset_eV": "The film's conduction edge less the substrate's.", "work_of_separation_J_per_m2": "The energy to part the interface into two relaxed slabs, with the film still strained.", "shortest_distance_across_A": "The shortest distance between an atom of the substrate and one of the film.", "interface_dipole_eV": "How far joining raises the film's levels against the substrate's, from where a common vacuum level puts them."}, "search": ["the learned potential PET-MAD, with D3's dispersion, relaxed 32 placings of 2 pairs of endings, and has a work of separation of 1.45 J/m² for this one", "SrY₂O₄ ends, before relaxing and in one cell of its face, in Sr, O at 0.4 Å, O at 1.2 Å, Y₂O at 1.7 Å (the cut goes through a plane of Sr₂, and leaves it partly filled, with Sr)", "PdSe ends, before relaxing and in one cell of its face, in Pd, Se₂ at 0.6 Å, Pd₂ at 1.1 Å, Pd₂Se₄ at 1.5 Å"], "other_endings": ["in the same DFT with PdSe ending in Pd, Pd₂Se₄ at 0.7 Å, Pd₂ at 1.1 Å, Se₂ at 1.5 Å, which ranks 0.35 J/m² behind: valence offset +1.03 eV, conduction offset −3.37 eV, dipole +1.99 eV and work of separation 0.91 J/m², with a bare ionisation energy of 6.01 eV for PdSe and Pd–O nearest across (its joined cell's furthest atom, of Pd, moved 1.09 Å; less sure, for a rearranged bare slab)"], "bonding": "shortest distance across 2.11 Å (Pd–O, the film's atom first); contacts within 1.17 times their covalent radii and 0.7 Å of both atoms' shortest: Pd–O 3.7 per nm² at 2.11–2.13 Å, Se–Sr 4.9 per nm² at 2.99–3.07 Å, Pd–Sr 1.2 per nm² at 3.17 Å, Se–Y 4.9 per nm² at 3.33–3.47 Å, Pd–Y 1.2 per nm² at 3.76 Å", "structure": {"cell_A": [[6.808, 0.0, 0.0], [0.0, 11.888, 0.0], [0.0, 0.0, 56.0]], "symbols": "Sr O O Y Y O O O O Y Y O O Sr Sr O O Y Y O O O O Y Y O O Sr Sr O O Y Y O O O O Y Y O O Sr Sr O O Y Y O O O O Y Y O O Sr Sr O O Y Y O O O O Y Y O O Sr Sr O O Y Y O O O O Y Y O O Sr Sr O O Y Y O O O O Y Y O O Sr Sr O O Y Y O O O O Y Y O O Sr Pd Se Se Pd Pd Pd Pd Se Se Se Se Pd Pd Se Se Se Se Pd Pd Pd Pd Se Se Pd Pd Se Se Pd Pd Pd Pd Se Se Se Se Pd Pd Se Se Se Se Pd Pd Pd Pd Se Se Pd Pd Se Se Pd Pd Pd Pd Se Se Se Se Pd Pd Se Se Se Se Pd Pd Pd Pd Se Se Pd Pd Se Se Pd Pd Pd Pd Se Se Se Se Pd Pd Se Se Se Se Pd Pd Pd Pd Se Se Pd", "substrate_atoms": 112, "positions_from_the_learned_potential_A": [[2.56, 1.92, 6.66], [0.85, 3.63, 6.89], [0.85, 0.22, 7.56], [2.55, 4.66, 8.11], [2.55, 10.6, 8.28], [2.55, 6.8, 8.27], [0.85, 9.46, 8.9], [2.55, 2.53, 9.09], [0.85, 4.97, 9.69], [0.85, 1.36, 9.75], [0.85, 7.28, 9.55], [2.55, 11.65, 10.16], [2.55, 8.06, 11.07], [0.85, 10.02, 11.44], [2.55, 4.23, 11.44], [0.85, 2.06, 11.83], [0.85, 5.71, 12.68], [2.55, 1.33, 13.17], [2.55, 7.26, 13.18], [2.55, 10.97, 13.2], [0.85, 8.52, 13.8], [2.55, 3.37, 14.1], [0.85, 0.92, 14.7], [0.85, 4.63, 14.73], [0.85, 10.56, 14.73], [2.55, 6.18, 15.22], [2.55, 9.8, 16.07], [0.85, 7.73, 16.44], [2.55, 1.78, 16.48], [0.85, 3.86, 16.85], [0.85, 0.23, 17.7], [2.55, 4.62, 18.19], [2.55, 10.57, 18.2], [2.55, 6.87, 18.22], [0.85, 9.32, 18.82], [2.55, 2.57, 19.12], [0.85, 5.02, 19.72], [0.85, 1.31, 19.74], [0.85, 7.27, 19.75], [2.55, 11.66, 20.24], [2.55, 8.06, 21.04], [0.85, 10.18, 21.51], [2.55, 4.13, 21.49], [0.85, 2.05, 21.87], [0.85, 5.74, 22.69], [2.57, 1.39, 23.37], [2.56, 7.28, 23.13], [2.53, 10.99, 23.32], [0.85, 8.57, 23.78], [2.56, 3.55, 23.92], [0.84, 0.98, 24.79], [0.85, 4.63, 24.7], [0.85, 10.6, 24.83], [2.54, 6.22, 25.13], [2.57, 9.67, 26.13], [0.85, 7.73, 26.18], [5.96, 1.92, 6.66], [4.26, 3.63, 6.89], [4.25, 0.22, 7.56], [5.96, 4.66, 8.11], [5.96, 10.6, 8.28], [5.96, 6.8, 8.27], [4.26, 9.46, 8.9], [5.96, 2.53, 9.09], [4.25, 4.97, 9.69], [4.26, 1.36, 9.75], [4.26, 7.28, 9.55], [5.96, 11.65, 10.16], [5.96, 8.06, 11.07], [4.25, 10.02, 11.44], [5.96, 4.23, 11.44], [4.25, 2.06, 11.83], [4.25, 5.71, 12.68], [5.96, 1.33, 13.17], [5.96, 7.26, 13.18], [5.96, 10.97, 13.2], [4.25, 8.52, 13.8], [5.96, 3.37, 14.1], [4.25, 0.92, 14.7], [4.25, 4.63, 14.73], [4.25, 10.56, 14.73], [5.96, 6.18, 15.22], [5.96, 9.8, 16.07], [4.25, 7.73, 16.44], [5.96, 1.78, 16.48], [4.25, 3.86, 16.85], [4.25, 0.23, 17.7], [5.96, 4.62, 18.19], [5.96, 10.57, 18.2], [5.96, 6.87, 18.22], [4.25, 9.32, 18.82], [5.96, 2.57, 19.12], [4.25, 5.02, 19.72], [4.25, 1.31, 19.74], [4.25, 7.27, 19.75], [5.96, 11.66, 20.24], [5.96, 8.06, 21.04], [4.25, 10.17, 21.51], [5.96, 4.13, 21.5], [4.25, 2.05, 21.87], [4.25, 5.74, 22.7], [5.93, 1.39, 23.37], [5.95, 7.29, 23.13], [5.98, 10.99, 23.32], [4.25, 8.58, 23.76], [5.95, 3.55, 23.92], [4.25, 0.92, 24.7], [4.25, 4.63, 24.74], [4.25, 10.65, 24.84], [5.97, 6.22, 25.12], [5.95, 9.67, 26.13], [4.26, 7.76, 26.18], [0.88, 7.5, 49.1], [2.63, 9.62, 49.34], [5.94, 9.63, 49.34], [4.29, 7.83, 48.85], [4.28, 11.38, 48.51], [2.85, 3.54, 48.41], [5.71, 3.54, 48.41], [6.07, 1.16, 48.56], [2.49, 1.16, 48.56], [5.92, 6.07, 48.4], [2.66, 6.08, 48.4], [0.88, 9.65, 47.57], [0.87, 0.66, 46.76], [2.6, 3.94, 46.04], [5.96, 3.94, 46.04], [2.47, 8.87, 45.88], [6.08, 8.87, 45.88], [5.85, 6.38, 45.93], [2.71, 6.38, 45.93], [4.28, 10.5, 45.65], [4.28, 2.29, 45.53], [5.84, 0.43, 45.12], [2.71, 0.43, 45.12], [0.87, 3.38, 44.49], [0.87, 9.32, 44.08], [5.81, 6.35, 43.45], [2.74, 6.34, 43.45], [4.27, 8.22, 43.03], [4.28, 4.5, 42.89], [2.57, 0.43, 42.66], [5.98, 0.44, 42.66], [2.42, 2.91, 42.63], [6.13, 2.92, 42.63], [5.97, 9.85, 42.47], [2.58, 9.85, 42.47], [0.87, 6.59, 41.88], [0.87, 3.47, 40.81], [2.58, 0.21, 40.22], [5.97, 0.21, 40.22], [6.13, 7.14, 40.06], [2.42, 7.14, 40.06], [5.97, 9.62, 40.02], [2.58, 9.62, 40.02], [4.28, 5.55, 39.8], [4.28, 1.84, 39.66], [2.74, 3.71, 39.24], [5.82, 3.71, 39.24], [0.87, 0.74, 38.61], [0.87, 6.68, 38.2], [2.74, 9.66, 37.57], [5.82, 9.66, 37.57], [4.28, 7.78, 37.14], [4.28, 11.5, 37.01], [2.58, 3.68, 36.78], [5.97, 3.68, 36.78], [6.13, 1.2, 36.75], [2.42, 1.2, 36.75], [5.97, 6.15, 36.59], [2.58, 6.15, 36.59], [0.87, 9.42, 35.99], [0.87, 0.64, 34.92], [2.58, 3.91, 34.34], [5.97, 3.91, 34.34], [2.42, 8.86, 34.17], [6.13, 8.86, 34.17], [5.98, 6.38, 34.14], [2.58, 6.38, 34.14], [4.27, 10.45, 33.91], [4.28, 2.28, 33.77], [5.82, 0.4, 33.35], [2.74, 0.4, 33.35], [0.87, 3.38, 32.72], [0.87, 9.32, 32.29], [5.79, 6.36, 31.75], [2.76, 6.37, 31.75], [4.28, 8.26, 31.28], [4.27, 4.53, 31.14], [2.66, 0.47, 30.88], [5.9, 0.47, 30.87], [2.44, 2.93, 30.88], [6.12, 2.93, 30.88], [5.95, 9.91, 30.69], [2.6, 9.91, 30.7], [0.87, 6.66, 30.28], [0.88, 3.45, 29.08], [2.6, 0.27, 28.41], [6.01, 0.28, 28.38], [6.01, 7.15, 28.6], [2.52, 7.14, 28.59], [5.92, 9.7, 28.27], [2.62, 9.69, 28.28], [4.27, 5.43, 28.25], [4.3, 1.84, 27.68], [2.67, 3.71, 27.4], [5.89, 3.73, 27.4], [0.93, 1.09, 26.94]], "relaxed_positions_A": [[2.56, 1.92, 6.66], [0.85, 3.63, 6.89], [0.85, 0.22, 7.56], [2.55, 4.66, 8.11], [2.55, 10.6, 8.28], [2.55, 6.8, 8.27], [0.85, 9.46, 8.9], [2.55, 2.53, 9.09], [0.85, 4.97, 9.69], [0.85, 1.36, 9.75], [0.85, 7.28, 9.55], [2.55, 11.65, 10.16], [2.55, 8.06, 11.07], [0.85, 10.02, 11.44], [2.55, 4.23, 11.44], [0.85, 2.06, 11.83], [0.85, 5.71, 12.68], [2.55, 1.33, 13.17], [2.55, 7.26, 13.18], [2.55, 10.97, 13.2], [0.85, 8.52, 13.8], [2.55, 3.37, 14.1], [0.85, 0.92, 14.7], [0.85, 4.63, 14.73], [0.85, 10.56, 14.73], [2.55, 6.18, 15.22], [2.55, 9.8, 16.07], [0.85, 7.73, 16.44], [2.55, 1.78, 16.48], [0.85, 3.86, 16.85], [0.85, 0.23, 17.7], [2.55, 4.62, 18.19], [2.55, 10.57, 18.2], [2.55, 6.87, 18.22], [0.85, 9.32, 18.82], [2.55, 2.57, 19.12], [0.85, 5.02, 19.72], [0.85, 1.31, 19.74], [0.85, 7.27, 19.75], [2.55, 11.66, 20.24], [2.55, 8.07, 21.06], [0.85, 10.17, 21.47], [2.55, 4.11, 21.46], [0.85, 2.05, 21.89], [0.85, 5.74, 22.69], [2.57, 1.39, 23.36], [2.56, 7.28, 23.12], [2.53, 10.98, 23.33], [0.85, 8.55, 23.8], [2.56, 3.54, 23.93], [0.85, 0.97, 24.84], [0.85, 4.64, 24.65], [0.85, 10.59, 24.81], [2.55, 6.22, 25.13], [2.57, 9.67, 26.18], [0.86, 7.71, 26.16], [5.96, 1.92, 6.66], [4.26, 3.63, 6.89], [4.25, 0.22, 7.56], [5.96, 4.66, 8.11], [5.96, 10.6, 8.28], [5.96, 6.8, 8.27], [4.26, 9.46, 8.9], [5.96, 2.53, 9.09], [4.25, 4.97, 9.69], [4.26, 1.36, 9.75], [4.26, 7.28, 9.55], [5.96, 11.65, 10.16], [5.96, 8.06, 11.07], [4.25, 10.02, 11.44], [5.96, 4.23, 11.44], [4.25, 2.06, 11.83], [4.25, 5.71, 12.68], [5.96, 1.33, 13.17], [5.96, 7.26, 13.18], [5.96, 10.97, 13.2], [4.25, 8.52, 13.8], [5.96, 3.37, 14.1], [4.25, 0.92, 14.7], [4.25, 4.63, 14.73], [4.25, 10.56, 14.73], [5.96, 6.18, 15.22], [5.96, 9.8, 16.07], [4.25, 7.73, 16.44], [5.96, 1.78, 16.48], [4.25, 3.86, 16.85], [4.25, 0.23, 17.7], [5.96, 4.62, 18.19], [5.96, 10.57, 18.2], [5.96, 6.87, 18.22], [4.25, 9.32, 18.82], [5.96, 2.57, 19.12], [4.25, 5.02, 19.72], [4.25, 1.31, 19.74], [4.25, 7.27, 19.75], [5.96, 11.66, 20.24], [5.96, 8.07, 21.06], [4.26, 10.17, 21.48], [5.96, 4.11, 21.46], [4.26, 2.05, 21.89], [4.26, 5.74, 22.7], [5.94, 1.39, 23.36], [5.96, 7.28, 23.12], [5.99, 10.98, 23.33], [4.26, 8.56, 23.79], [5.96, 3.54, 23.93], [4.26, 0.91, 24.7], [4.26, 4.64, 24.68], [4.26, 10.65, 24.82], [5.96, 6.22, 25.13], [5.94, 9.67, 26.18], [4.26, 7.75, 26.16], [0.87, 7.51, 49.14], [2.62, 9.63, 49.39], [5.93, 9.64, 49.39], [4.29, 7.83, 48.89], [4.27, 11.38, 48.56], [2.85, 3.55, 48.46], [5.7, 3.55, 48.46], [6.06, 1.16, 48.6], [2.48, 1.16, 48.6], [5.91, 6.07, 48.45], [2.65, 6.08, 48.45], [0.87, 9.65, 47.61], [0.87, 0.66, 46.81], [2.59, 3.94, 46.08], [5.95, 3.94, 46.08], [2.47, 8.87, 45.93], [6.07, 8.87, 45.93], [5.84, 6.38, 45.98], [2.7, 6.38, 45.98], [4.27, 10.5, 45.7], [4.27, 2.3, 45.58], [5.84, 0.43, 45.17], [2.7, 0.44, 45.17], [0.87, 3.38, 44.53], [0.87, 9.32, 44.13], [5.81, 6.35, 43.5], [2.73, 6.35, 43.5], [4.27, 8.23, 43.07], [4.27, 4.5, 42.93], [2.57, 0.44, 42.7], [5.97, 0.44, 42.7], [2.41, 2.91, 42.68], [6.12, 2.92, 42.68], [5.97, 9.85, 42.51], [2.57, 9.85, 42.51], [0.86, 6.59, 41.92], [0.86, 3.47, 40.85], [2.57, 0.21, 40.26], [5.96, 0.21, 40.26], [6.12, 7.15, 40.1], [2.41, 7.15, 40.1], [5.97, 9.62, 40.07], [2.57, 9.62, 40.07], [4.27, 5.55, 39.84], [4.27, 1.84, 39.71], [2.73, 3.72, 39.28], [5.81, 3.72, 39.28], [0.87, 0.74, 38.65], [0.86, 6.69, 38.24], [2.73, 9.66, 37.61], [5.81, 9.66, 37.61], [4.27, 7.78, 37.19], [4.27, 11.5, 37.05], [2.57, 3.68, 36.82], [5.97, 3.68, 36.82], [6.13, 1.2, 36.79], [2.41, 1.2, 36.79], [5.96, 6.15, 36.63], [2.57, 6.15, 36.63], [0.87, 9.42, 36.03], [0.87, 0.65, 34.97], [2.57, 3.91, 34.38], [5.97, 3.91, 34.38], [2.42, 8.86, 34.21], [6.12, 8.86, 34.21], [5.97, 6.38, 34.19], [2.57, 6.38, 34.19], [4.27, 10.45, 33.95], [4.27, 2.28, 33.82], [5.81, 0.4, 33.39], [2.73, 0.4, 33.39], [0.87, 3.38, 32.76], [0.87, 9.31, 32.32], [5.78, 6.38, 31.8], [2.76, 6.38, 31.79], [4.27, 8.28, 31.32], [4.27, 4.52, 31.2], [2.59, 0.47, 30.91], [5.95, 0.47, 30.91], [2.43, 2.92, 30.92], [6.11, 2.92, 30.92], [5.96, 9.91, 30.72], [2.58, 9.91, 30.72], [0.86, 6.66, 30.31], [0.86, 3.46, 29.12], [2.55, 0.28, 28.43], [5.99, 0.28, 28.43], [6.03, 7.17, 28.61], [2.5, 7.17, 28.61], [5.96, 9.7, 28.31], [2.57, 9.7, 28.31], [4.27, 5.46, 28.35], [4.27, 1.87, 27.74], [2.68, 3.76, 27.47], [5.86, 3.76, 27.47], [0.87, 1.04, 26.95]], "largest_force_eV_per_A": 0.051}, "notes_on_the_results": {"warnings": ["SrY₂O₄'s bare levels, and so the dipole, are those of its partly filled plane, and may be far from a real surface's. So may the line-up, where the crystals hardly bond."]}, "run_times": ["structure search with the learned potential PET-MAD and D3 (208 atoms): 368 s on 16 vCPUs (AMD EPYC).", "r²SCAN+rVV10 potentials and edges of a bulk crystal in our DFT code, 2 runs (28 to 48 atoms): 9 to 15 s each on 16 vCPUs (AMD EPYC).", "HSE06 band edges of a bulk crystal in our DFT code, 2 runs (28 to 48 atoms): 7 to 32 s each on 60 vCPUs (AMD EPYC).", "r²SCAN+rVV10 relaxation of a slab in our DFT code, 7 runs (96 to 208 atoms): 107 to 4,041 s each on 16 vCPUs (Intel Xeon).", "r²SCAN+rVV10 single point of a slab in our DFT code, 5 runs (96 to 208 atoms): 60 to 922 s each on 16 vCPUs (Intel Xeon)."]}